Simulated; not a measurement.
{"formula": "CaAu2(SO4)4", "space_group": "C2/m", "property": "phonon spectrum", "method": {"name": "harmonic phonons by finite displacements in r²SCAN", "program": "The DFT code for the forces and phonopy 4.13 for the dynamical matrices, with our own scripts for the force constants, their interpolation and the sums", "known_error": "In our tests of r²SCAN on insulators without moments, the highest optical frequency at Γ, without any longitudinal shift, was typically 1.3% from the measured one (91 crystals) and the entropy at 298 K 1.2% (62), with nine in ten within about 6 and 4%, but one soft polar mode was 30% too low. Those tests had phonopy's usual interpolation, and not this one, which hasn't been tested against measurement. It's least sure for the softest sound waves, which it can make too stiff or too soft, and so for the displacements, above all in layers, chains or molecules."}, "notes": ["The force constants are from frozen waves at 6 distinct wavevectors, on a superlattice that is at least 12 Å across. One further wave was calculated apart, and the interpolation doesn't use it.", "The LO–TO splitting is from Born charges and ε∞ found by perturbation theory with r²SCAN.", "The optical frequencies at Γ are without the shift of the longitudinal modes.", "The sums over the modes are given whether or not the crystal survives to each temperature, and leave out anharmonicity and thermal expansion.", "An instability between the calculated wavevectors could be missed, as could a weak one to a uniform strain.", "The Debye temperature is that of a Debye spectrum with the same mean frequency, and can lie far from the usual one, which rests on the sound waves.", "Wavevectors q are in the reciprocal axes of the conventional cell.", "The values leave out spin–orbit coupling.", "The remaining notes are on the crystal's structure and ground state.", "In our tests on compounds of Rh, Ir, Pd, Pt or Au with oxygen or a halogen, the gap in r²SCAN was typically 30 to 50% narrower than HSE06's, which may itself be too wide."], "values": {"has_imaginary_modes": false, "highest_frequency_cm-1": 1373, "optical_frequencies_at_gamma_cm-1": [87, 88, 92, 102, 104, 109, 110, 117, 137, 144, 156, 159, 164, 173, 183, 187, 193, 203, 206, 208, 228, 269, 269, 286, 294, 305, 308, 326, 329, 346, 399, 434, 437, 443, 550, 558, 565, 566, 569, 570, 572, 577, 580, 584, 608, 621, 666, 672, 709, 710, 860, 874, 905, 914, 916, 926, 948, 989, 1141, 1157, 1159, 1215, 1301, 1306, 1314, 1316], "highest_longitudinal_frequency_at_gamma_cm-1": 1350, "frequencies_at_zone_boundary_cm-1": {"q = (0, 0, 1/2)": [29, 30, 46, 62, 67, 90, 98, 99, 111, 126, 134, 136, 145, 150, 152, 156, 175, 183, 188, 197, 206, 224, 227, 241, 263, 267, 293, 293, 317, 319, 319, 335, 340, 390, 437, 442, 442, 549, 553, 564, 566, 570, 573, 576, 582, 582, 582, 608, 622, 667, 673, 708, 710, 861, 875, 909, 912, 926, 938, 948, 990, 1145, 1154, 1213, 1217, 1299, 1303, 1317, 1322], "q = (1, 0, 0)": [34, 50, 50, 72, 86, 90, 96, 99, 109, 114, 122, 135, 145, 146, 153, 164, 177, 188, 192, 192, 199, 209, 221, 224, 264, 268, 288, 294, 314, 319, 322, 332, 339, 389, 436, 442, 442, 551, 557, 560, 561, 564, 572, 577, 582, 584, 585, 617, 618, 657, 678, 704, 721, 858, 880, 912, 920, 920, 924, 938, 1018, 1152, 1164, 1167, 1187, 1280, 1292, 1325, 1373], "q = (1, 0, 1/2)": [38, 40, 46, 68, 90, 96, 100, 106, 115, 127, 130, 140, 145, 145, 160, 164, 167, 172, 188, 201, 207, 212, 212, 225, 269, 272, 288, 291, 307, 310, 325, 331, 345, 398, 434, 437, 444, 552, 559, 563, 565, 568, 568, 575, 577, 584, 585, 617, 618, 657, 678, 704, 722, 857, 879, 907, 914, 920, 924, 938, 1014, 1148, 1150, 1168, 1194, 1280, 1291, 1330, 1367], "q = (1/2, 1/2, 1/2)": [47, 59, 63, 72, 79, 90, 91, 107, 111, 117, 119, 141, 146, 158, 161, 175, 178, 178, 187, 187, 198, 218, 218, 229, 230, 281, 288, 289, 292, 329, 330, 340, 341, 419, 420, 439, 440, 562, 564, 566, 568, 571, 576, 580, 581, 583, 585, 588, 588, 693, 693, 697, 699, 882, 902, 905, 910, 924, 939, 957, 971, 1154, 1158, 1180, 1182, 1302, 1307, 1317, 1344], "q = (1/2, 1/2, 0)": [52, 53, 64, 64, 82, 85, 91, 92, 107, 127, 136, 142, 146, 151, 159, 171, 178, 183, 186, 189, 196, 217, 219, 230, 230, 282, 288, 288, 293, 329, 330, 339, 341, 419, 420, 439, 440, 561, 564, 568, 569, 572, 574, 580, 581, 582, 583, 587, 589, 694, 695, 696, 697, 886, 898, 903, 913, 922, 941, 957, 975, 1160, 1161, 1176, 1179, 1302, 1306, 1316, 1346]}, "dispersion_cm-1": {"(ζ, 0, 0)": {"ζ = 0": [0, 0, 0, 87, 88, 92, 102, 104, 109, 111, 117, 137, 144, 159, 164, 173, 183, 184, 187, 193, 203, 206, 222, 227, 269, 269, 286, 294, 308, 312, 326, 329, 346, 399, 434, 437, 443, 550, 558, 565, 566, 569, 572, 572, 577, 584, 585, 608, 622, 666, 672, 709, 715, 860, 875, 905, 914, 926, 931, 948, 989, 1141, 1157, 1182, 1215, 1301, 1306, 1314, 1339], "ζ = 1/2*": [32, 37, 56, 81, 84, 88, 96, 107, 112, 122, 130, 137, 141, 149, 151, 170, 176, 180, 184, 197, 204, 207, 220, 226, 263, 268, 288, 292, 307, 315, 326, 335, 348, 394, 436, 438, 443, 550, 557, 562, 566, 567, 571, 575, 581, 581, 585, 612, 619, 660, 675, 708, 718, 863, 878, 910, 913, 923, 927, 940, 1004, 1146, 1160, 1174, 1199, 1291, 1305, 1315, 1358], "ζ = 1": [34, 50, 50, 72, 86, 90, 96, 99, 109, 114, 122, 135, 145, 146, 153, 164, 177, 188, 192, 192, 199, 209, 221, 224, 264, 268, 288, 294, 314, 319, 322, 332, 339, 389, 436, 442, 442, 551, 557, 560, 561, 564, 572, 577, 582, 584, 585, 617, 618, 657, 678, 704, 721, 858, 880, 912, 920, 920, 924, 938, 1018, 1152, 1164, 1167, 1187, 1280, 1292, 1325, 1373]}, "(0, ζ, 0)": {"ζ = 0": [0, 0, 0, 87, 88, 92, 102, 104, 109, 110, 117, 137, 144, 156, 159, 171, 173, 187, 193, 193, 203, 206, 208, 228, 269, 269, 287, 294, 305, 308, 326, 346, 365, 399, 435, 437, 443, 550, 558, 566, 569, 569, 571, 572, 580, 582, 584, 609, 621, 666, 672, 710, 710, 874, 900, 914, 916, 926, 948, 988, 989, 1141, 1157, 1159, 1215, 1301, 1306, 1316, 1327], "ζ = 1/2*": [33, 49, 62, 79, 80, 87, 95, 101, 111, 116, 122, 138, 147, 153, 160, 173, 182, 183, 187, 192, 196, 217, 220, 228, 231, 280, 283, 289, 291, 326, 334, 337, 352, 416, 423, 435, 443, 559, 566, 566, 569, 570, 575, 578, 581, 583, 584, 587, 594, 691, 691, 698, 700, 886, 892, 907, 920, 921, 941, 947, 1004, 1155, 1162, 1164, 1189, 1294, 1306, 1314, 1350], "ζ = 1": [34, 50, 50, 72, 86, 90, 96, 99, 109, 114, 122, 135, 145, 146, 153, 164, 177, 188, 192, 192, 199, 209, 221, 224, 264, 268, 288, 294, 314, 319, 322, 332, 339, 389, 436, 442, 442, 551, 557, 560, 561, 564, 572, 577, 582, 584, 585, 617, 618, 657, 678, 704, 721, 858, 880, 912, 920, 920, 924, 938, 1018, 1152, 1164, 1167, 1187, 1280, 1292, 1325, 1373]}, "(0, 0, ζ)": {"ζ = 0": [0, 0, 0, 87, 88, 92, 102, 104, 109, 110, 117, 137, 144, 159, 164, 164, 173, 183, 187, 198, 206, 208, 227, 243, 269, 269, 286, 294, 308, 315, 326, 329, 347, 399, 434, 437, 443, 550, 558, 565, 566, 569, 572, 577, 578, 582, 584, 608, 622, 666, 672, 709, 711, 860, 876, 905, 914, 926, 937, 948, 989, 1141, 1157, 1214, 1215, 1301, 1306, 1314, 1320], "ζ = 1/4*": [15, 20, 36, 71, 82, 90, 94, 101, 112, 122, 126, 141, 143, 150, 156, 171, 171, 181, 185, 198, 206, 217, 227, 242, 265, 268, 290, 293, 311, 317, 327, 329, 345, 394, 437, 439, 443, 550, 555, 562, 567, 569, 572, 577, 580, 581, 584, 608, 622, 666, 673, 709, 711, 861, 875, 906, 913, 926, 938, 948, 989, 1143, 1156, 1213, 1216, 1300, 1304, 1315, 1321], "ζ = 1/2": [29, 30, 46, 62, 67, 90, 98, 99, 111, 126, 134, 136, 145, 150, 152, 156, 175, 183, 188, 197, 206, 224, 227, 241, 263, 267, 293, 293, 317, 319, 319, 335, 340, 390, 437, 442, 442, 549, 553, 564, 566, 570, 573, 576, 582, 582, 582, 608, 622, 667, 673, 708, 710, 861, 875, 909, 912, 926, 938, 948, 990, 1145, 1154, 1213, 1217, 1299, 1303, 1317, 1322]}}, "density_of_states": {"bin_width_cm-1": 100, "percent_of_modes": [11, 19, 12, 7, 5, 16, 5, 2, 3, 8, 0, 5, 2, 4]}, "mean_frequency_cm-1": 504, "mean_frequency_by_element_cm-1": {"Ca": 170, "Au": 149, "S": 669, "O": 528}, "debye_temperature_of_the_mean_frequency_K": 966, "widest_gap_cm-1": 135, "branch_groups": [{"branches": 33, "range_cm-1": [0, 365], "kinetic_energy_percent": {"O": 61, "Au": 17, "S": 13}}, {"branches": 4, "range_cm-1": [389, 444], "kinetic_energy_percent": {"O": 99}}, {"branches": 12, "range_cm-1": [548, 622], "kinetic_energy_percent": {"O": 80, "S": 19}}, {"branches": 4, "range_cm-1": [657, 722], "kinetic_energy_percent": {"O": 82, "S": 16}}, {"branches": 8, "range_cm-1": [857, 1018], "kinetic_energy_percent": {"O": 75, "S": 25}}, {"branches": 4, "range_cm-1": [1141, 1219], "kinetic_energy_percent": {"O": 71, "S": 29}}, {"branches": 4, "range_cm-1": [1280, 1373], "kinetic_energy_percent": {"O": 55, "S": 45}}], "zero_point_energy_meV_per_atom": 93.7, "vibrational_free_energy_meV_per_atom": {"50 K": 93, "100 K": 92, "200 K": 82, "298 K": 67, "600 K": -11, "1000 K": -165}, "vibrational_entropy_J_per_K_mol_atoms": {"50 K": 1.8, "100 K": 5.4, "200 K": 12.2, "298 K": 17.9, "600 K": 31.0, "1000 K": 42.5}, "isochoric_heat_capacity_J_per_K_mol_atoms": {"50 K": 3.3, "100 K": 7.2, "200 K": 12.5, "298 K": 16.0, "600 K": 21.3, "1000 K": 23.4}, "isochoric_specific_heat_at_298_K_J_per_g_K": 0.45, "mean_on_site_force_constant_N_per_m": {"Ca": 77, "Au": 474, "S": 1194, "O": 379}, "rms_displacement_along_one_axis_at_298_K_Å": {"Ca": 0.107, "Au": 0.095, "S": 0.1, "O": 0.122}, "rms_displacement_along_one_axis_at_0_K_Å": {"Ca": 0.053, "Au": 0.032, "S": 0.044, "O": 0.062}, "rms_displacement_by_axis_at_298_K_Å": {"Ca": {"a": 0.11, "b": 0.105, "c": 0.11}, "Au": {"a": 0.104, "b": 0.084, "c": 0.105}, "S": {"a": 0.111, "b": 0.089, "c": 0.109}, "O": {"a": 0.126, "b": 0.114, "c": 0.129}}}, "structure": {"cell": {"a": 9.098, "b": 8.933, "c": 8.687, "beta": 110.86}, "sites": [["Ca", "2a", 0, 0, 0], ["Au", "2c", 0, 0, 0.5], ["Au", "2d", 0, 0.5, 0.5], ["S", "8j", 0.1634, 0.2493, 0.7411], ["O", "8j", 0.0168, 0.3479, 0.674], ["O", "8j", 0.1378, 0.1576, 0.8654], ["O", "8j", 0.1691, 0.1527, 0.5972], ["O", "8j", 0.1956, 0.1615, 0.2105]], "relaxed_in": "r²SCAN", "starting_structure": "a guess, made by putting other elements into another crystal's structure, and relaxing or resizing it with learned potentials"}, "ground_state": {"method": "r²SCAN", "program": "dft", "energy_above_hull_meV_per_atom": 0, "magnetic_order": "none"}, "notes_on_the_results": {"notes": ["For the interpolation, each force constant, apart from the dipoles' part, which is summed by Ewald's method, is shared among its pair's periodic images, with weights that fall as the seventh power of their distance, and the shares are then adjusted to meet Born and Huang's conditions of rotational invariance and zero stress. That leaves the modes at the superlattice's own wavevectors as they were calculated.", "Calculated apart, the lowest mode is 21 cm⁻¹ at q = (0, 1/3, 0), where the interpolation gives 21.", "The zone's boundary is listed only where a wave doubles the cell. The softest mode there has 55% of its kinetic energy on Au, 31% on O and 14% on S, and moves the atoms mostly along b.", "The dispersion's lines are in the reciprocal axes of the conventional cell, and run from Γ up to the wave that doubles the primitive cell. A point with * is interpolated, which is least sure for the lowest branches, and can make a real mode imaginary, or an imaginary one real. At ζ = 0 the longitudinal modes have their shift for that direction."]}, "run_times": {"this_property": ["r²SCAN single point, 194 runs: from 10 s (23 atoms, 96 k-points) to 91 s (138 atoms, 12 k-points) on 16 vCPUs, summing to 2.0 h.", "r²SCAN DFPT permittivity and Born charges with their ground state (23 atoms, 45 k-points, further k-points of its own for the field's response): 22 s on 16 vCPUs (AMD EPYC).", "phonopy, phonon spectrum and thermal properties from given force constants (23 atoms): 8 s on 4 vCPUs (AMD EPYC).", "phonopy, phonon spectrum and thermal properties from given force constants (23 atoms): 64 s on 1 vCPU (Intel Xeon).", "phonopy, phonon density of states from given force constants (23 atoms): 20 s on 1 vCPU (Intel Xeon).", "phonopy, phonon dispersion from given force constants (23 atoms): 1 s on 1 vCPU (Intel Xeon).", "Together these used 32 vCPU-hours."]}}